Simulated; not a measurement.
{"kind": "the pinning of a ferroelectric domain wall by a point defect", "material": "Hf₀.₅Zr₀.₅O₂ (ordered, in planes that alternate along c)", "phase": "the polar orthorhombic phase (Pca2₁), with its long axis a, its polar and spacer layers of oxygen stacked along b, and its polar axis c. Its non-polar parent is taken as the cubic fluorite", "condition": "a bulk crystal strained across its polar axis, by −1% in both directions, with c relaxed, as in a film", "wall": "180° wall on (010), with the tetragonal pattern kept and the polar layers in register", "domains": "B is A under the operation (−a,b,−c) about a cation's site of the cubic fluorite. The tetragonal pattern is the oxygen columns' alternating shift along a.", "route": "As the wall moves, each oxygen stays within its own tetrahedron of cations.", "defect": "a vacancy of O, with a charge of +2", "site": "at (0.25, 0.75, 0.25) of the non-polar parent's cell. The oxygen's site has 3 cation neighbours in A and 3 in B", "method": "Plane-wave PAW DFT at 0 K, with no applied field and no zero-point energy, in the DFT code, whose builds are named with the runs below. The main method is r²SCAN+rVV10, on whose forces the structures were relaxed. The periodic cell has 216 sites and two walls, and is 45 Å long. Its vectors are held at the clean cell's, midway through a step. The defect repeats every 7.3 Å along the wall, one to 53 Å², and every energy is for that area. A uniform background balances its charge, with no correction. Its images make a charged sheet, whose field can attract a wall that is more polarisable than a domain. One wall was put at 4 places, 5.0 Å apart. At each, the defect began on its own site, wherever the switching had carried that, and its diffusion wasn't searched. Deep in a domain the defect lies 12.5 Å or more from either wall. Each time DFT relaxed it, the learned potential PET-MAD then relaxed 11 shaken copies, and DFT tried the lowest other forms that it found, and those from the wall's other places, if any. PET-MAD also relaxed up to 22 starts each time with one nearby oxygen moved by about 1 Å. DFT tried up to three low forms from those, and any like forms from the other places, short of a hop, which lowered none of the structures. Switching carries the defect along, and a wall that leaves it behind wasn't calculated. A wall's stated distance leaves out any slide or lean of under a fifth of a step. At its lowest place, the host's moves and any empty site count from a clean cell whose wall lies only about there, which can shift them by 0.1 Å or more. A climbing elastic band joins each place to the next. It began on the clean wall's path, and on another too where PET-MAD found a lower one from other orders of the moving rows. The values in r²SCAN, PBEsol, LDA and HSE06 are single points on the main method's structures, stretched to each one's own lattice, which tend to agree better than separate relaxations would. At this wall the LDA can favour the form halfway through a step, where it usually has no point. So its barriers, which count from a band's ends, can lie far under its highest climbs, as they did by 21 to 69% in three alloys that are rich in Zr. The DFT code's energies are on a shifted 2×2×1 k-mesh, at a cutoff of 540 eV (510 in HSE06). Its search for lower electronic states was on for each of those points, which were closed shells, without spin.", "no_result": "Even from the middle of a domain the defect moved a wall or reversed distant rows, so this cell has no state to measure its binding from.", "run_times": ["r²SCAN+rVV10 relaxation of the unit cell, with starts or steps proposed by the learned potential PET-MAD, and its Berry phases, 2 runs (12 atoms): 55 to 88 s each on 8 vCPUs (AMD EPYC).", "r²SCAN+rVV10 relaxations and elastic bands of a clean wall in the DFT code, with starts or steps proposed by the learned potential PET-MAD and a rough term for long-range fields (108 atoms): 1,889 s on 16 vCPUs (AMD EPYC).", "r²SCAN+rVV10 single points, with a search for lower electronic states, 3 runs (108 to 216 atoms): 861 to 3,323 s each on 16 vCPUs (AMD EPYC 9755, Intel Xeon).", "r²SCAN+rVV10 relaxations and elastic bands of the clean wall in the defect's cell, in the DFT code, with starts or steps proposed by the learned potential PET-MAD (216 atoms): 2,765 s on 32 vCPUs (Intel Xeon).", "r²SCAN+rVV10 relaxations of the defect with the wall at one place, in the DFT code, with starts or steps proposed by the learned potential PET-MAD, 6 runs (215 atoms): 678 to 3,542 s each on 16 vCPUs (AMD EPYC, Intel Xeon).", "r²SCAN+rVV10 relaxations, where the defect's forms at the wall's places differed, from each other's (215 atoms): 2,941 s on 16 vCPUs (Intel Xeon).", "a search by the learned potential PET-MAD for forms of the defect with one anion moved far, and r²SCAN+rVV10 relaxations in the DFT code of any low ones, 6 runs: 203 to 388 s each on 16 vCPUs (AMD EPYC, Intel Xeon).", "r²SCAN relaxation of the unit cell, with starts or steps proposed by the learned potential PET-MAD, and its Berry phases, 2 runs (12 atoms): 61 to 98 s each on 8 vCPUs (AMD EPYC).", "r²SCAN single points, with a search for lower electronic states, 2 runs (215 to 216 atoms): 1,448 to 1,818 s each on 16 vCPUs (AMD EPYC, AMD EPYC 9755).", "PBEsol relaxation of the unit cell, with starts or steps proposed by the learned potential PET-MAD, and its Berry phases, 2 runs (12 atoms): 62 to 103 s each on 8 vCPUs (AMD EPYC).", "PBEsol single points, with a search for lower electronic states, 2 runs (215 to 216 atoms): 236 to 443 s each on 16 vCPUs (AMD EPYC 9755, Intel Xeon).", "LDA relaxation of the unit cell, with starts or steps proposed by the learned potential PET-MAD, and its Berry phases, 2 runs (12 atoms): 55 to 106 s each on 8 vCPUs (AMD EPYC).", "LDA single points, with a search for lower electronic states, 2 runs (215 to 216 atoms): 245 to 330 s each on 16 vCPUs (AMD EPYC, AMD EPYC 9755).", "HSE06 relaxation of the unit cell, with starts or steps proposed by the learned potential PET-MAD, 2 runs (12 atoms): 60 to 95 s each on 8 vCPUs (AMD EPYC).", "HSE06 single points, with a search for lower electronic states (216 atoms): 13,578 s on 32 vCPUs (Intel Xeon).", "HSE06 single points, with a search for lower electronic states (215 atoms): 88 s on one H100."]}